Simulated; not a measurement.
{"subject": "Diffusion of the Al vacancy along the Σ5 (210)[001] symmetric tilt boundary of RuAl (CsCl type)", "series": ["Vacancies, alone or with a guest, diffusing along the Σ5 (210)[001] symmetric tilt boundary of RuAl (CsCl type), in which the moving element changes", "Diffusion of the Al vacancy along grain boundaries of RuAl (CsCl type), in which the boundary changes"], "method": "Plane-wave PAW r²SCAN, at a cutoff of 450 eV, with no spin–orbit coupling, zero-point energy, tunnelling or entropy. The periodic cell has 204 sites and one defect, 8.9 Å from its images. Its size is fixed, as are the atoms at its second boundary, 11.6 Å away. The perfect crystal's cell has 128 sites, and meshes that are about as dense. A learned potential proposed the defect's forms and the hops between them, some of several atoms at once, within about 4.5 Å of the boundary. An optimiser of ours then relaxed on r²SCAN's forces the forms that might be lowest, and the forms and saddles of the lowest routes, aiming at 0.03 eV/Å, on 3 k-points and with a Gaussian smearing of 0.25 eV. Those runs had no spin. Each relaxed hop was traced from end to end, in steps that move no atom by more than about 1 Å, so a short one may have no points but its ends and its top. No frequencies were calculated. Each energy is a single point on 20 k-points, with a search for lower electronic states, extrapolated from a smearing of 0.15 eV. There the program solves a few k-points and interpolates to the rest, and the search's trials take a coarser mesh. The other methods are such single points on r²SCAN's deciding structures, on 20 k-points, scaled to their own volume of RuAl: PBEsol (360 eV, lengths × 0.9975) and RPBE (360 eV, lengths × 1.0131). Lengths, charges and moments are r²SCAN's. A route is a chain of hops that carries the defect on without end, at least partly along the named direction, and its migration barrier is its highest point over that defect's lowest form. Either element could hop into the vacancy, making antisites near it (up to three in the search's starts), so the defect is any such group that lacks one Al atom, and it travels whole. Routes that need a second vacancy are left out. The clean boundary has the crystal's composition, and a strongly bound defect may mean that a real one doesn't. Each migration barrier counts from the lowest state in its own cell, so where the boundary binds the mover it can have a higher one than the crystal and still carry more.", "known_errors": "In random cases without a gap, a second search, twice as hard and on another potential, changed the easiest direction's value by 0.03 eV on average (2% of the mean value), and by over 0.1 eV in 4 of 32, and the other direction's by 0.02 eV on average (1% of the mean value), and by over 0.1 eV in 3 of 32. In tests, mostly of metals' grain boundaries, a new search in a cell of about twice the area changed the easiest direction's value by 0.15 eV on average (8% of the mean value), and by over 0.1 eV in 7 of 12, and the other direction's by 0.13 eV on average (6% of the mean value), and by over 0.1 eV in 3 of 11. One ordered boundary or interface at 0 K isn't a real one, which is more disordered and has many routes. ", "lab_check": "Too few measurements could be compared to pass or fail our migration barriers in conducting compounds. The mean error of r²SCAN was 1.56 eV for 3 loosely measured activation energies of guests in films of TiN (205% of their size, with all of ours too high). Such measurements disagree widely, and a film may have open gaps between its grains.", "clean_boundary": {"method": "r²SCAN", "crystal": "CsCl type", "sigma": 5, "disorientation_deg": 36.87, "energy_J_m2": 1.198, "excess_volume_A": 0.22, "work_of_separation_J_m2": 3.83, "roomiest_hole_radius_A": 2.08, "roomiest_hole_radius_in_the_bulk_A": 1.67, "repeat_in_coincidence_cells": 2, "found_by": "A search of 1,671 trials on interatomic potentials, ranked by the learned PET-MAD, varied the grains' slide, the boundary's number of atoms and its repeat, at the crystal's composition. r²SCAN relaxed the lowest candidates, and this is the lowest of those that ended soundly, or the simplest that ties with it."}, "doubts": ["Some of these results are doubtful; see the notes after them."], "in_the_perfect_crystal": [{"defect": "the Al vacancy", "searched": {"PET-MAD": {"starts": 131, "forms": 96, "paths": 316}, "r²SCAN": {"forms": 9, "paths": 2, "further_tops_looked_at": 2}}, "forms": [{"form": "A", "antisites": ["Ru on Al, 4.9 Å from the empty site"], "element_of_the_empty_site": "Ru", "emptiest_Ru_site_before_it_was_emptied": {"neighbours_A": {"Al": [2.58, 2.58, 2.58, 2.58, 2.58, 2.58, 2.58, 2.58], "Ru": [2.98, 2.98, 2.98, 2.98, 2.98, 2.98]}, "next_atom_beyond_those_A": 4.22, "Voronoi_volume_A3": 13.3}, "nearest_atom_to_that_site_now_A": 2.59, "over_the_lowest_form_eV": {"r²SCAN": 0.0}}, {"form": "B", "antisites": ["Ru on Al, 2.6 Å from the empty site"], "element_of_the_empty_site": "Ru", "emptiest_Ru_site_before_it_was_emptied": {"neighbours_A": {"Al": [2.58, 2.58, 2.58, 2.58, 2.58, 2.58, 2.58, 2.58], "Ru": [2.98, 2.98, 2.98, 2.98, 2.98, 2.98]}, "next_atom_beyond_those_A": 4.22, "Voronoi_volume_A3": 13.3}, "nearest_atom_to_that_site_now_A": 2.34, "over_the_lowest_form_eV": {"r²SCAN": 0.01}}, {"form": "C", "emptiest_Al_site_before_it_was_emptied": {"neighbours_A": {"Ru": [2.58, 2.58, 2.58, 2.58, 2.58, 2.58, 2.58, 2.58], "Al": [2.98, 2.98, 2.98, 2.98, 2.98, 2.98]}, "next_atom_beyond_those_A": 4.22, "Voronoi_volume_A3": 13.3}, "nearest_atom_to_that_site_now_A": 2.48, "over_the_lowest_form_eV": {"r²SCAN": 0.76}}, {"form": "D", "antisites": ["Al on Ru, 3.0 Å from the empty site", "Ru on Al, 2.6 Å from the empty site", "Ru on Al, 2.6 Å from the empty site"], "element_of_the_empty_site": "Ru", "emptiest_Ru_site_before_it_was_emptied": {"neighbours_A": {"Al": [2.58, 2.58, 2.58, 2.58, 2.58, 2.58, 2.58, 2.58], "Ru": [2.98, 2.98, 2.98, 2.98, 2.98, 2.98]}, "next_atom_beyond_those_A": 4.22, "Voronoi_volume_A3": 13.3}, "nearest_atom_to_that_site_now_A": 2.39, "over_the_lowest_form_eV": {"r²SCAN": 1.12}}, {"form": "E", "antisites": ["Al on Ru, 4.2 Å from the empty site", "Ru on Al, 2.6 Å from the empty site", "Ru on Al, 2.6 Å from the empty site"], "element_of_the_empty_site": "Ru", "emptiest_Ru_site_before_it_was_emptied": {"neighbours_A": {"Al": [2.58, 2.58, 2.58, 2.58, 2.58, 2.58, 2.58, 2.58], "Ru": [2.98, 2.98, 2.98, 2.98, 2.98, 2.98]}, "next_atom_beyond_those_A": 4.22, "Voronoi_volume_A3": 13.3}, "nearest_atom_to_that_site_now_A": 2.31, "over_the_lowest_form_eV": {"r²SCAN": 1.13}}, {"form": "F", "antisites": ["Al on Ru, 4.2 Å from the empty site", "Ru on Al, 2.6 Å from the empty site", "Ru on Al, 2.6 Å from the empty site"], "element_of_the_empty_site": "Ru", "emptiest_Ru_site_before_it_was_emptied": {"neighbours_A": {"Al": [2.58, 2.58, 2.58, 2.58, 2.58, 2.58, 2.58, 2.58], "Ru": [2.98, 2.98, 2.98, 2.98, 2.98, 2.98]}, "next_atom_beyond_those_A": 4.22, "Voronoi_volume_A3": 13.3}, "nearest_atom_to_that_site_now_A": 2.3, "over_the_lowest_form_eV": {"r²SCAN": 1.36}}, {"form": "G", "antisites": ["Al on Ru, 3.0 Å from the empty site", "Ru on Al, 2.6 Å from the empty site", "Ru on Al, 4.9 Å from the empty site"], "element_of_the_empty_site": "Ru", "emptiest_Ru_site_before_it_was_emptied": {"neighbours_A": {"Al": [2.58, 2.58, 2.58, 2.58, 2.58, 2.58, 2.58, 2.58], "Ru": [2.98, 2.98, 2.98, 2.98, 2.98, 2.98]}, "next_atom_beyond_those_A": 4.22, "Voronoi_volume_A3": 13.3}, "nearest_atom_to_that_site_now_A": 2.54, "over_the_lowest_form_eV": {"r²SCAN": 1.44}}, {"form": "H", "antisites": ["Al on Ru, 3.0 Å from the empty site", "Ru on Al, 2.6 Å from the empty site", "Ru on Al, 2.6 Å from the empty site"], "element_of_the_empty_site": "Ru", "emptiest_Ru_site_before_it_was_emptied": {"neighbours_A": {"Al": [2.58, 2.58, 2.58, 2.58, 2.58, 2.58, 2.58, 2.58], "Ru": [2.98, 2.98, 2.98, 2.98, 2.98, 2.98]}, "next_atom_beyond_those_A": 4.22, "Voronoi_volume_A3": 13.3}, "nearest_atom_to_that_site_now_A": 2.35, "over_the_lowest_form_eV": {"r²SCAN": 1.72}}], "main_hops": [{"hop": 1, "between_forms": ["C", "B"], "atoms_that_move_A": [["Ru", 2.24]], "Ru_at_the_top": {"neighbours_A": {"Ru": [2.47, 2.48, 2.48], "Al": [2.61, 2.61, 2.61]}, "next_atom_beyond_those_A": 3.16, "Voronoi_volume_A3": 16.4, "Bader_charge_e": -0.6, "moment_muB": 0.2}, "top_over_its_two_ends_eV": {"r²SCAN": [0.73, 1.49]}, "top_over_the_lowest_form_eV": {"r²SCAN": 1.5}}, {"hop": 2, "between_forms": ["H", "B"], "atoms_that_move_A": [["Al", 2.66], ["Ru", 2.37]], "Al_at_the_top": {"neighbours_A": {"Ru": [2.53, 2.59, 2.7, 2.7, 2.83, 3.02, 3.03], "Al": [2.65, 2.69, 2.69, 2.73, 2.75, 2.76]}, "next_atom_beyond_those_A": 4.09, "Voronoi_volume_A3": 13.9, "Bader_charge_e": 1.49, "moment_muB": -0.0}, "top_over_its_two_ends_eV": {"r²SCAN": [0.89, 2.6]}, "top_over_the_lowest_form_eV": {"r²SCAN": 2.61}}], "lowest_route_in_any_direction": {"hops_in_a_repeat": 4, "repeat_A": 4.21, "highest_hop": 2, "migration_barrier_eV": {"r²SCAN": 2.61, "PBEsol": 2.68, "RPBE": 2.48}}}], "at_the_boundary": [{"defect": "the Al vacancy", "searched": {"PET-MAD": {"starts": 797, "forms": 263, "paths": 390}, "r²SCAN": {"forms": 14, "paths": 7}}, "forms": [{"form": "A", "antisites": ["Ru on Al, 2.6 Å from the empty site"], "element_of_the_empty_site": "Ru", "emptiest_Ru_site_before_it_was_emptied": {"height_A": 1.51, "neighbours_A": {"Al": [2.42, 2.42, 2.58, 2.58, 2.59, 2.59, 2.63, 2.63], "Ru": [2.88, 2.98, 2.98, 2.98]}, "next_atom_beyond_those_A": 3.24, "Voronoi_volume_A3": 13.2}, "nearest_atom_to_that_site_now_A": 2.24, "over_the_lowest_form_eV": {"r²SCAN": 0.0}}, {"form": "B", "antisites": ["Ru on Al, 5.0 Å from the empty site"], "element_of_the_empty_site": "Ru", "emptiest_Ru_site_before_it_was_emptied": {"height_A": 1.51, "neighbours_A": {"Al": [2.42, 2.42, 2.58, 2.58, 2.59, 2.59, 2.63, 2.63], "Ru": [2.88, 2.98, 2.98, 2.98]}, "next_atom_beyond_those_A": 3.24, "Voronoi_volume_A3": 13.2}, "nearest_atom_to_that_site_now_A": 2.28, "over_the_lowest_form_eV": {"r²SCAN": 0.05}}, {"form": "C", "antisites": ["Ru on Al, 4.9 Å from the empty site"], "element_of_the_empty_site": "Ru", "emptiest_Ru_site_before_it_was_emptied": {"height_A": 2.05, "neighbours_A": {"Al": [2.44, 2.44, 2.57, 2.57, 2.62, 2.62, 2.62, 2.62]}, "next_atom_beyond_those_A": 2.97, "Voronoi_volume_A3": 13.6}, "nearest_atom_to_that_site_now_A": 2.27, "over_the_lowest_form_eV": {"r²SCAN": 0.06}}, {"form": "D", "antisites": ["Al on Ru, 5.0 Å from the empty site", "Ru on Al, 2.6 Å from the empty site", "Ru on Al, 2.6 Å from the empty site"], "element_of_the_empty_site": "Ru", "emptiest_Ru_site_before_it_was_emptied": {"height_A": 1.51, "neighbours_A": {"Al": [2.42, 2.42, 2.58, 2.58, 2.59, 2.59, 2.63, 2.63], "Ru": [2.88, 2.98, 2.98, 2.98]}, "next_atom_beyond_those_A": 3.24, "Voronoi_volume_A3": 13.2}, "nearest_atom_to_that_site_now_A": 2.26, "over_the_lowest_form_eV": {"r²SCAN": 0.19}}, {"form": "E", "antisites": ["Ru on Al, 5.0 Å from the empty site"], "element_of_the_empty_site": "Ru", "emptiest_Ru_site_before_it_was_emptied": {"height_A": 2.75, "neighbours_A": {"Ru": [2.56, 2.56, 2.85, 2.9, 2.98, 2.98, 3.04], "Al": [2.59, 2.59, 2.61, 2.61, 2.67, 2.67]}, "next_atom_beyond_those_A": 3.63, "Voronoi_volume_A3": 13.6}, "nearest_atom_to_that_site_now_A": 2.21, "over_the_lowest_form_eV": {"r²SCAN": 0.28}}, {"form": "F", "antisites": ["Ru on Al, 4.8 Å from the empty site"], "element_of_the_empty_site": "Ru", "emptiest_Ru_site_before_it_was_emptied": {"height_A": 1.61, "neighbours_A": {"Al": [2.46, 2.46, 2.56, 2.56, 2.62, 2.62], "Ru": [2.61, 2.61, 2.85, 2.87, 2.98, 2.98]}, "next_atom_beyond_those_A": 3.25, "Voronoi_volume_A3": 13.2}, "nearest_atom_to_that_site_now_A": 2.28, "over_the_lowest_form_eV": {"r²SCAN": 0.35}}, {"form": "G", "emptiest_Al_site_before_it_was_emptied": {"height_A": 0.32, "neighbours_A": {"Ru": [2.42, 2.42, 2.44, 2.44, 2.5, 2.5], "Al": [2.67, 2.72, 2.88, 2.98, 2.98]}, "next_atom_beyond_those_A": 3.18, "Voronoi_volume_A3": 12.8}, "nearest_atom_to_that_site_now_A": 2.29, "over_the_lowest_form_eV": {"r²SCAN": 0.52}}, {"form": "H", "emptiest_Al_site_before_it_was_emptied": {"height_A": 0.97, "neighbours_A": {"Ru": [2.47, 2.47, 2.59, 2.59, 2.7, 2.7], "Al": [2.62, 2.77, 2.88, 2.92, 2.98, 2.98]}, "next_atom_beyond_those_A": 3.78, "Voronoi_volume_A3": 14.3}, "nearest_atom_to_that_site_now_A": 2.35, "over_the_lowest_form_eV": {"r²SCAN": 0.57}}, {"form": "I", "emptiest_Al_site_before_it_was_emptied": {"height_A": 0.24, "neighbours_A": {"Ru": [2.46, 2.46, 2.47, 2.47, 2.55, 2.55, 2.79], "Al": [2.72, 2.76, 2.98, 2.98]}, "next_atom_beyond_those_A": 3.29, "Voronoi_volume_A3": 13.2}, "nearest_atom_to_that_site_now_A": 2.32, "over_the_lowest_form_eV": {"r²SCAN": 0.61}}, {"form": "J", "emptiest_Al_site_before_it_was_emptied": {"height_A": 1.63, "neighbours_A": {"Ru": [2.43, 2.45, 2.45, 2.58, 2.58, 2.58, 2.58], "Al": [2.8, 2.81, 2.98, 2.98]}, "next_atom_beyond_those_A": 3.29, "Voronoi_volume_A3": 13.3}, "nearest_atom_to_that_site_now_A": 2.25, "over_the_lowest_form_eV": {"r²SCAN": 0.8}}, {"form": "K", "emptiest_Al_site_before_it_was_emptied": {"height_A": 2.1, "neighbours_A": {"Ru": [2.54, 2.54, 2.61, 2.61, 2.62, 2.62, 2.8, 2.8], "Al": [2.76, 2.77, 2.98, 2.98, 3.04, 3.12]}, "next_atom_beyond_those_A": 4.06, "Voronoi_volume_A3": 13.7}, "nearest_atom_to_that_site_now_A": 2.45, "over_the_lowest_form_eV": {"r²SCAN": 1.18}}, {"form": "L", "emptiest_Al_site_before_it_was_emptied": {"height_A": 2.71, "neighbours_A": {"Ru": [2.57, 2.57, 2.6, 2.6, 2.62, 2.62, 2.76, 2.76], "Al": [2.67, 2.81, 2.98, 2.98, 3.01, 3.05]}, "next_atom_beyond_those_A": 4.01, "Voronoi_volume_A3": 13.5}, "nearest_atom_to_that_site_now_A": 2.48, "over_the_lowest_form_eV": {"r²SCAN": 1.33}}], "main_hops": [{"hop": 1, "between_forms": ["H", "H"], "atoms_that_move_A": [["Al", 2.92]], "Al_at_the_top": {"height_A": 0.61, "neighbours_A": {"Ru": [2.38, 2.4, 2.45], "Al": [2.7, 2.7]}, "next_atom_beyond_those_A": 3.01, "Voronoi_volume_A3": 17.3}, "top_over_its_two_ends_eV": {"r²SCAN": [1.0, 1.0]}, "top_over_the_lowest_form_eV": {"r²SCAN": 1.58}}, {"hop": 2, "between_forms": ["G", "H"], "atoms_that_move_A": [["Al", 2.77]], "Al_at_the_top": {"height_A": 0.1, "neighbours_A": {"Ru": [2.35, 2.35, 2.53, 2.53], "Al": [2.5]}, "next_atom_beyond_those_A": 3.27, "Voronoi_volume_A3": 17.1}, "top_over_its_two_ends_eV": {"r²SCAN": [1.42, 1.37]}, "top_over_the_lowest_form_eV": {"r²SCAN": 1.94}}, {"hop": 3, "between_forms": ["L", "J"], "atoms_that_move_A": [["Al", 2.67]], "Al_at_the_top": {"height_A": 1.89, "neighbours_A": {"Ru": [2.38, 2.39, 2.42, 2.42]}, "next_atom_beyond_those_A": 2.81, "Voronoi_volume_A3": 17.0, "moment_muB": 0.01}, "top_over_its_two_ends_eV": {"r²SCAN": [0.98, 1.51]}, "top_over_the_lowest_form_eV": {"r²SCAN": 2.31}}, {"hop": 4, "between_forms": ["I", "K"], "atoms_that_move_A": [["Al", 2.59]], "Al_at_the_top": {"height_A": 0.69, "neighbours_A": {"Ru": [2.36, 2.36, 2.37, 2.37]}, "next_atom_beyond_those_A": 3.07, "Voronoi_volume_A3": 16.9, "moment_muB": 0.0}, "top_over_its_two_ends_eV": {"r²SCAN": [1.79, 1.22]}, "top_over_the_lowest_form_eV": {"r²SCAN": 2.4}}, {"hop": 5, "between_forms": ["J", "I"], "atoms_that_move_A": [["Al", 3.31]], "Al_at_the_top": {"height_A": 0.76, "neighbours_A": {"Ru": [2.28, 2.32, 2.33]}, "next_atom_beyond_those_A": 2.77, "Voronoi_volume_A3": 17.1}, "top_over_its_two_ends_eV": {"r²SCAN": [2.16, 2.35]}, "top_over_the_lowest_form_eV": {"r²SCAN": 2.96}}], "lowest_route_along_[001]": {"hops_in_a_repeat": 1, "repeat_A": {"[001]": 2.98, "[1-20]": 0.0}, "highest_hop": 1, "migration_barrier_eV": {"r²SCAN": 1.58, "PBEsol": 1.55, "RPBE": 1.35}}, "lowest_route_along_[1-20]": {"hops_in_a_repeat": 6, "repeat_A": {"[001]": 0.0, "[1-20]": 13.34}, "highest_hop": 5, "migration_barrier_eV": {"r²SCAN": 2.96, "PBEsol": 2.79, "RPBE": 2.54}}}], "result": {"in the perfect crystal": {"migration_barrier_eV": {"r²SCAN": 2.61, "PBEsol": 2.68, "RPBE": 2.48}}, "along [001]": {"migration_barrier_eV": {"r²SCAN": 1.58, "PBEsol": 1.55, "RPBE": 1.35}}, "along [1-20]": {"migration_barrier_eV": {"r²SCAN": 2.96, "PBEsol": 2.79, "RPBE": 2.54}}, "segregation_energy_eV_negative_if_bound": {"r²SCAN": -1.03, "PBEsol": -1.19, "RPBE": -1.03}, "easiest_top_over_the_lowest_state_in_the_perfect_crystal_eV": {"r²SCAN": 0.55, "PBEsol": 0.37, "RPBE": 0.32}, "easiest_direction_less_the_perfect_crystal_eV": {"r²SCAN": -1.03, "PBEsol": -1.13, "RPBE": -1.13}, "agreement": "The methods agree on the sign. In r²SCAN, PBEsol and RPBE the migration barrier is lower along the boundary. They span 0.10 eV, or 9% of the largest.", "with_the_segregation_energy_counted": {"about": "That difference plus the segregation energy is the change in the activation energy of the flux that this defect carries, while it's dilute and in equilibrium with the perfect crystal. A strongly bound one soon fills its sites, and then gains less. Another defect may carry more.", "easiest_direction_less_the_perfect_crystal_eV": {"r²SCAN": -2.06, "PBEsol": -2.32, "RPBE": -2.16}, "agreement": "The methods agree on the sign. In r²SCAN, PBEsol and RPBE that flux has a lower activation energy along the boundary. They span 0.26 eV, or 11% of the largest."}, "log10_rates": {"about": "The common logarithm of (kT/h) exp(−E/kT), per second, with that migration barrier as E. The prefactor is assumed, and entropies and correlation are left out, so it may be off by a few powers of ten. It's for a defect that is already there.", "at_100_C": {"easiest direction": {"r²SCAN": -8.4, "PBEsol": -8.0, "RPBE": -5.3, "spread": 3.1}, "perfect crystal": {"r²SCAN": -22.4, "PBEsol": -23.3, "RPBE": -20.6, "spread": 2.7}}, "at_400_C": {"easiest direction": {"r²SCAN": 1.3, "PBEsol": 1.5, "RPBE": 3.0, "spread": 1.7}, "perfect crystal": {"r²SCAN": -6.4, "PBEsol": -6.9, "RPBE": -5.4, "spread": 1.5}}}}, "structures": {"of": "the Al vacancy, at the boundary, relaxed in r²SCAN", "cell_A": [[8.9491, 0.0, 0.0], [0.0, 13.3405, 0.0], [0.0, 0.0, 23.1187]], "boundary_at_z_A": 11.56, "symbols": "Ru Ru Ru Ru Ru Ru Ru Ru Ru Ru Ru Ru Ru Ru Ru Ru Ru Ru Al Al Al Al Al Al Al Al Al Al Al Al Al Al Al Al Al Al Ru Ru Ru Ru Ru Ru Ru Ru Ru Ru Ru Ru Ru Ru Ru Ru Ru Ru Ru Ru Ru Ru Ru Ru Ru Ru Ru Ru Ru Ru Ru Ru Ru Ru Ru Ru Ru Ru Ru Ru Ru Ru Ru Ru Ru Ru Ru Ru Ru Ru Ru Ru Ru Ru Ru Ru Ru Ru Ru Ru Ru Ru Ru Ru Ru Ru Ru Ru Ru Ru Ru Ru Ru Ru Ru Ru Ru Ru Ru Ru Ru Ru Ru Ru Al Al Al Al Al Al Al Al Al Al Al Al Al Al Al Al Al Al Al Al Al Al Al Al Al Al Al Al Al Al Al Al Al Al Al Al Al Al Al Al Al Al Al Al Al Al Al Al Al Al Al Al Al Al Al Al Al Al Al Al Al Al Al Al Al Al Al Al Al Al Al Al Al Al Al Al Al Al Al Al Al Al Al", "lowest_form_A": [[0.0, 10.87, 0.19], [0.0, 4.01, 0.53], [0.0, 7.88, 1.98], [0.0, 8.16, 21.51], [0.0, 1.5, 21.61], [1.49, 6.19, 22.34], [2.98, 10.87, 0.19], [2.98, 4.01, 0.53], [2.98, 7.88, 1.98], [2.98, 8.16, 21.51], [2.98, 1.5, 21.61], [4.47, 6.19, 22.34], [5.97, 10.87, 0.19], [5.97, 4.01, 0.53], [5.97, 7.88, 1.98], [5.97, 8.16, 21.51], [5.97, 1.5, 21.61], [7.46, 6.19, 22.34], [1.49, 8.79, 0.24], [1.49, 2.02, 0.32], [1.49, 5.8, 1.63], [1.49, 12.46, 1.63], [1.49, 3.63, 21.25], [1.49, 12.79, 22.15], [4.47, 8.79, 0.24], [4.47, 2.02, 0.32], [4.47, 5.8, 1.63], [4.47, 12.46, 1.63], [4.47, 3.63, 21.25], [4.47, 12.79, 22.15], [7.46, 8.79, 0.24], [7.46, 2.02, 0.32], [7.46, 5.8, 1.63], [7.46, 12.46, 1.63], [7.46, 3.63, 21.25], [7.46, 12.79, 22.15], [0.0, 1.17, 2.06], [0.0, 11.8, 3.46], [0.0, 5.17, 3.47], [-0.0, 2.48, 4.71], [-0.0, 9.18, 4.73], [-0.01, 6.51, 6.06], [0.0, 13.12, 6.1], [-0.0, 3.79, 7.44], [0.02, 10.41, 7.58], [0.0, 1.15, 8.74], [0.03, 7.79, 8.77], [0.01, 5.23, 9.96], [0.01, 11.84, 10.08], [1.52, 7.3, 10.76], [-0.0, 2.5, 11.77], [0.03, 9.37, 12.08], [0.0, 5.46, 13.55], [0.04, 12.16, 13.55], [0.0, 1.54, 15.02], [-0.0, 8.18, 15.02], [0.0, 10.85, 16.26], [-0.0, 4.17, 16.27], [-0.0, 6.83, 17.61], [-0.0, 0.2, 17.63], [0.0, 9.54, 19.0], [0.0, 2.94, 19.11], [0.0, 12.17, 20.28], [0.0, 5.55, 20.36], [2.98, 1.17, 2.06], [2.98, 11.8, 3.46], [2.98, 5.16, 3.46], [2.98, 2.48, 4.71], [2.99, 9.17, 4.72], [2.99, 6.5, 6.05], [2.98, 13.12, 6.12], [2.98, 3.79, 7.44], [2.97, 10.4, 7.57], [2.98, 1.17, 8.75], [2.99, 7.75, 8.75], [2.98, 5.22, 9.95], [1.51, 9.67, 9.67], [4.48, 7.19, 10.77], [2.98, 2.45, 11.73], [2.99, 9.3, 12.1], [2.98, 5.45, 13.55], [2.98, 12.17, 13.63], [2.98, 1.54, 15.03], [2.99, 8.18, 15.03], [2.98, 10.84, 16.26], [2.99, 4.17, 16.27], [2.99, 6.83, 17.61], [2.98, 0.2, 17.63], [2.98, 9.54, 19.0], [2.98, 2.94, 19.11], [2.98, 12.17, 20.28], [2.98, 5.55, 20.36], [5.97, 1.17, 2.06], [5.97, 11.8, 3.46], [5.97, 5.17, 3.46], [5.97, 2.48, 4.71], [5.96, 9.17, 4.72], [5.97, 6.51, 6.05], [5.96, 13.13, 6.09], [5.97, 3.78, 7.44], [5.94, 10.4, 7.59], [5.96, 1.16, 8.73], [5.96, 7.78, 8.79], [5.97, 5.19, 9.96], [5.93, 11.83, 10.06], [7.44, 7.19, 10.77], [5.97, 2.5, 11.77], [5.94, 9.37, 12.1], [5.97, 5.46, 13.54], [5.94, 12.17, 13.58], [5.97, 1.54, 15.02], [5.97, 8.18, 15.02], [5.97, 10.85, 16.26], [5.97, 4.17, 16.27], [5.97, 6.83, 17.61], [5.97, 0.2, 17.63], [5.97, 9.54, 19.0], [5.97, 2.94, 19.11], [5.97, 12.17, 20.28], [5.97, 5.55, 20.36], [1.49, 3.22, 2.72], [1.49, 9.86, 2.74], [1.49, 7.2, 4.06], [1.5, 0.48, 4.11], [1.49, 4.46, 5.45], [1.49, 11.12, 5.52], [1.48, 1.81, 6.7], [1.5, 8.49, 6.68], [1.49, 5.79, 7.95], [1.51, 12.45, 8.1], [1.48, 3.1, 9.47], [1.46, 0.57, 10.61], [1.5, 4.56, 11.8], [1.63, 11.32, 11.76], [1.49, 7.52, 13.21], [1.5, 0.88, 13.19], [1.48, 10.13, 14.25], [1.49, 3.47, 14.29], [1.49, 6.14, 15.62], [1.48, 12.84, 15.65], [1.49, 8.88, 17.01], [1.49, 2.23, 17.08], [1.49, 11.52, 18.26], [1.49, 4.84, 18.26], [1.49, 7.52, 19.52], [1.49, 0.86, 19.59], [1.49, 10.26, 21.02], [4.47, 3.22, 2.72], [4.47, 9.86, 2.74], [4.47, 7.2, 4.06], [4.47, 0.48, 4.11], [4.47, 4.45, 5.45], [4.49, 11.12, 5.51], [4.47, 1.81, 6.7], [4.47, 8.49, 6.69], [4.49, 5.78, 7.95], [4.46, 12.48, 8.06], [4.47, 3.1, 9.47], [4.38, 9.7, 9.7], [4.5, 0.56, 10.6], [4.46, 4.56, 11.8], [4.38, 11.36, 11.82], [4.49, 7.53, 13.19], [4.47, 0.88, 13.18], [4.48, 10.13, 14.26], [4.49, 3.48, 14.29], [4.48, 6.14, 15.62], [4.48, 12.84, 15.66], [4.48, 8.88, 17.01], [4.48, 2.23, 17.08], [4.47, 11.52, 18.26], [4.48, 4.84, 18.26], [4.48, 7.52, 19.53], [4.48, 0.86, 19.59], [4.47, 10.26, 21.02], [7.46, 3.22, 2.72], [7.46, 9.86, 2.74], [7.46, 7.2, 4.06], [7.46, 0.49, 4.11], [7.46, 4.46, 5.45], [7.44, 11.12, 5.52], [7.46, 1.81, 6.71], [7.46, 8.51, 6.7], [7.45, 5.8, 7.96], [7.46, 12.48, 8.04], [7.47, 3.1, 9.46], [7.49, 9.69, 9.7], [7.44, 0.57, 10.6], [7.46, 4.57, 11.79], [7.44, 11.34, 11.88], [7.46, 7.56, 13.17], [7.46, 0.87, 13.19], [7.46, 10.14, 14.27], [7.46, 3.47, 14.28], [7.46, 6.14, 15.61], [7.47, 12.83, 15.62], [7.46, 8.88, 17.01], [7.46, 2.23, 17.08], [7.46, 11.52, 18.25], [7.46, 4.84, 18.26], [7.46, 7.52, 19.53], [7.46, 0.86, 19.6], [7.46, 10.26, 21.02]], "top_of_the_easiest_route_A": [[0.0, 10.87, 0.19], [0.0, 4.01, 0.53], [0.0, 7.88, 1.98], [0.0, 8.16, 21.51], [0.0, 1.5, 21.61], [1.49, 6.19, 22.34], [2.98, 10.87, 0.19], [2.98, 4.01, 0.53], [2.98, 7.88, 1.98], [2.98, 8.16, 21.51], [2.98, 1.5, 21.61], [4.47, 6.19, 22.34], [5.97, 10.87, 0.19], [5.97, 4.01, 0.53], [5.97, 7.88, 1.98], [5.97, 8.16, 21.51], [5.97, 1.5, 21.61], [7.46, 6.19, 22.34], [1.49, 8.79, 0.24], [1.49, 2.02, 0.32], [1.49, 5.8, 1.63], [1.49, 12.46, 1.63], [1.49, 3.63, 21.25], [1.49, 12.79, 22.15], [4.47, 8.79, 0.24], [4.47, 2.02, 0.32], [4.47, 5.8, 1.63], [4.47, 12.46, 1.63], [4.47, 3.63, 21.25], [4.47, 12.79, 22.15], [7.46, 8.79, 0.24], [7.46, 2.02, 0.32], [7.46, 5.8, 1.63], [7.46, 12.46, 1.63], [7.46, 3.63, 21.25], [7.46, 12.79, 22.15], [0.0, 1.17, 2.05], [0.0, 11.79, 3.46], [0.0, 5.15, 3.47], [0.0, 2.48, 4.72], [0.0, 9.15, 4.72], [0.0, 6.47, 6.06], [0.0, 13.12, 6.06], [0.0, 3.73, 7.52], [0.0, 10.35, 7.53], [0.0, 1.15, 8.65], [0.0, 7.79, 8.8], [0.0, 5.17, 9.95], [0.0, 11.68, 9.95], [1.5, 7.16, 10.78], [0.0, 2.71, 12.0], [0.0, 9.38, 12.05], [0.0, 5.54, 13.57], [0.0, 12.26, 13.52], [0.0, 1.57, 14.99], [0.0, 8.23, 15.02], [0.0, 10.89, 16.25], [0.0, 4.2, 16.26], [0.0, 6.86, 17.61], [0.0, 0.22, 17.63], [0.0, 9.56, 19.0], [0.0, 2.96, 19.11], [0.0, 12.18, 20.28], [0.0, 5.56, 20.36], [2.98, 1.17, 2.05], [2.98, 11.8, 3.46], [2.98, 5.15, 3.48], [3.0, 2.48, 4.73], [2.98, 9.15, 4.72], [2.98, 6.48, 6.05], [2.98, 13.12, 6.07], [2.97, 3.76, 7.5], [2.98, 10.38, 7.55], [2.91, 1.09, 8.81], [3.0, 7.78, 8.79], [2.99, 5.18, 9.93], [2.98, 11.89, 9.99], [4.47, 7.17, 10.78], [3.01, 2.64, 11.9], [2.99, 9.38, 12.08], [2.99, 5.53, 13.58], [2.99, 12.21, 13.61], [2.98, 1.57, 15.03], [2.98, 8.22, 15.03], [2.98, 10.88, 16.26], [2.98, 4.19, 16.26], [2.98, 6.86, 17.61], [2.98, 0.23, 17.63], [2.98, 9.56, 19.0], [2.98, 2.96, 19.11], [2.98, 12.18, 20.28], [2.98, 5.56, 20.36], [5.97, 1.17, 2.05], [5.97, 11.8, 3.46], [5.97, 5.15, 3.48], [5.95, 2.48, 4.73], [5.97, 9.15, 4.72], [5.97, 6.48, 6.05], [5.96, 13.12, 6.07], [5.98, 3.76, 7.5], [5.97, 10.38, 7.55], [6.04, 1.09, 8.81], [5.95, 7.78, 8.79], [5.96, 5.18, 9.93], [5.97, 11.89, 9.99], [7.45, 7.16, 10.78], [5.94, 2.64, 11.9], [5.96, 9.38, 12.08], [5.96, 5.53, 13.58], [5.96, 12.21, 13.61], [5.97, 1.57, 15.03], [5.97, 8.23, 15.03], [5.97, 10.88, 16.26], [5.97, 4.19, 16.26], [5.97, 6.86, 17.61], [5.97, 0.23, 17.63], [5.97, 9.56, 19.0], [5.97, 2.96, 19.11], [5.97, 12.18, 20.28], [5.97, 5.56, 20.36], [1.5, 3.21, 2.73], [1.49, 9.86, 2.74], [1.49, 7.19, 4.06], [1.5, 0.49, 4.09], [1.49, 4.43, 5.48], [1.49, 11.09, 5.51], [1.52, 1.8, 6.69], [1.5, 8.46, 6.69], [1.49, 5.81, 7.97], [1.47, 12.45, 8.01], [1.49, 3.0, 9.65], [1.55, 9.67, 9.7], [1.52, 4.69, 11.82], [1.51, 11.39, 11.83], [1.49, 7.59, 13.18], [1.55, 0.93, 13.11], [1.48, 10.18, 14.24], [1.49, 3.5, 14.24], [1.49, 6.18, 15.62], [1.48, 12.88, 15.63], [1.49, 8.91, 17.01], [1.48, 2.25, 17.07], [1.49, 11.54, 18.25], [1.49, 4.86, 18.25], [1.49, 7.53, 19.53], [1.49, 0.87, 19.6], [1.49, 10.26, 21.02], [4.47, 3.21, 2.72], [4.47, 9.86, 2.74], [4.47, 7.19, 4.06], [4.47, 0.49, 4.09], [4.47, 4.43, 5.49], [4.47, 11.09, 5.51], [4.47, 1.78, 6.8], [4.47, 8.48, 6.69], [4.47, 5.8, 7.96], [4.47, 12.47, 8.0], [4.47, 3.03, 9.52], [4.47, 9.76, 9.67], [4.47, 0.6, 10.65], [4.47, 4.66, 11.81], [4.47, 11.39, 11.85], [4.47, 7.59, 13.18], [4.47, 0.92, 13.21], [4.47, 10.17, 14.26], [4.47, 3.5, 14.24], [4.47, 6.18, 15.63], [4.47, 12.88, 15.66], [4.47, 8.91, 17.01], [4.47, 2.25, 17.08], [4.47, 11.54, 18.25], [4.47, 4.86, 18.25], [4.47, 7.53, 19.53], [4.47, 0.87, 19.59], [4.47, 10.26, 21.02], [7.45, 3.21, 2.73], [7.46, 9.86, 2.74], [7.46, 7.19, 4.06], [7.45, 0.49, 4.09], [7.46, 4.43, 5.48], [7.46, 11.09, 5.51], [7.43, 1.8, 6.69], [7.45, 8.46, 6.69], [7.46, 5.81, 7.97], [7.48, 12.45, 8.01], [7.46, 3.0, 9.65], [7.4, 9.67, 9.7], [8.95, 0.49, 10.95], [7.43, 4.69, 11.82], [7.44, 11.39, 11.84], [7.46, 7.59, 13.18], [7.4, 0.93, 13.11], [7.47, 10.18, 14.24], [7.46, 3.5, 14.24], [7.46, 6.18, 15.62], [7.47, 12.88, 15.63], [7.46, 8.91, 17.01], [7.47, 2.25, 17.07], [7.46, 11.54, 18.25], [7.46, 4.86, 18.25], [7.46, 7.53, 19.53], [7.46, 0.87, 19.6], [7.46, 10.26, 21.02]]}, "notes_on_the_results": {"doubts": ["For the Al vacancy, in the perfect crystal: the final single point at its lowest form is magnetic, which lowers it by 0.44 eV in r²SCAN, 0.11 eV in PBEsol and 0.19 eV in RPBE, and it wasn't relaxed in that state.", "For the Al vacancy, in the perfect crystal: the final single point at its highest point in any direction is magnetic, which lowers it by 0.10 eV in r²SCAN, and it wasn't relaxed in that state."]}, "run_times": ["search for forms and paths on the learned potential PET-MAD (203 atoms): 8,719 s on 16 vCPUs (AMD EPYC).", "r²SCAN relaxations of forms, paths and saddles in the DFT code, 26 runs (127 to 203 atoms): 115 to 2,010 s each on 8 vCPUs (AMD EPYC, Intel Xeon).", "search for forms and paths on the learned potential PET-MAD, 8 runs (127 to 203 atoms): 6 to 3,235 s each on 8 vCPUs (AMD EPYC).", "r²SCAN single point, with a search for lower electronic states, in the DFT code, in which at least one calculation stopped for want of memory, 5 runs (203 atoms): 819 to 1,326 s each on 16 vCPUs (AMD EPYC).", "r²SCAN single point, with a search for lower electronic states, in the DFT code, 24 runs (127 to 204 atoms): 28 to 85 s each on one H200.", "r²SCAN single point, with a search for lower electronic states, in the DFT code, 5 runs (203 atoms): 1,103 to 1,399 s each on 16 vCPUs (AMD EPYC).", "PBEsol stresses of the perfect crystal, for its lattice, in the DFT code (2 atoms): 5 s on 16 vCPUs (AMD EPYC).", "PBEsol single point, with a search for lower electronic states, in the DFT code, 9 runs (127 to 204 atoms): 17 to 29 s each on one H200.", "RPBE stresses of the perfect crystal, for its lattice, in the DFT code (2 atoms): 5 s on 16 vCPUs (AMD EPYC).", "RPBE single point, with a search for lower electronic states, in the DFT code, 9 runs (127 to 204 atoms): 17 to 33 s each on one H200."]}